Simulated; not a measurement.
{"series": "Wet etching by H₃O⁺ (hydrolysis), with 6 further water molecules: Si–OSiH₃, with OH or OSiH₃ on the centre", "what_changes": "the number of OSiH₃ groups on the centre", "about": "These values are gathered from the members' own records, and the series may have further members that aren't given here. A pair of members is compared in the methods that have both. The methods disagree on it if two put it in opposite orders, each by more than any stated margin, and it's otherwise too close to tell if one is within that margin. Signs are counted likewise. A percentage is null where the mean size is within the margin. Agreement between methods doesn't show that they're right.", "quantities": [{"quantity": "the free-energy barrier at 25 °C, in kJ/mol, as the largest rise from the separate reactants, their complex or an intermediate", "methods_and_checks": ["Each cluster is a free molecule, whose name gives the bond that breaks after a dash, or as atoms 1 and 2 of its SMILES, and one step's rate isn't a film's etch rate. The functionals' values are def2-TZVPD single points by PySCF 2.15.1, in SMD water unless another continuum is named, on B3LYP-D4's structures, which a learned potential proposed, and with B3LYP-D4's vibrations. Any CCSD(T) is Psi4 1.11's DLPNO, with MP2's correction to the basis limit and ωB97M-V's solvation. The separate reactants are the cluster alone, and the etchant with its waters, each at 1 mol/L but for water, which is pure. Every method's barrier is along the path whose top is the lowest found by ωB97M-V, though it may start from a minimum beside that path, and every method's highest free energy is on that same path, which needn't be the lowest by the other methods. These calculations missed their check against measurements. ωB97M-V's barriers are 13 kJ/mol (17%) off on average for molecules in water, and order 49 of 53 clearly different pairs rightly, but its differences are about as far off as the measured ones are large. Against films' etch rates it's 27 kJ/mol (30%) off for Si, Ge and their compounds, and 44 (54%) too low for metals' oxides. It orders only 24 of 35 clear pairs of films rightly, and wrongly makes nitride faster than silica in dilute HF, and Ge slower than Si in H₂O₂.", "H₃O⁺ has to stay beside the bond, and one of its own few waters attacks, so its barrier is probably higher than in a bath. ", "Water's own path also runs in such a bath, so a barrier above water's doesn't mean that this etchant slows the step."], "members": [{"member": "Si(OH)₃–OSiH₃", "note": "Associative.", "PBE0-D3(BJ)": 75.1, "r²SCAN-D4": 67.3, "LC-ωPBE-D3(BJ)": 77.9, "ωB97M-V in C-PCM": 79.4}, {"member": "Si(OSiH₃)(OH)₂–OSiH₃", "note": "Associative.", "PBE0-D3(BJ)": 83.7, "r²SCAN-D4": 77.9, "LC-ωPBE-D3(BJ)": 85.4, "ωB97M-V in C-PCM": 92.3}]}, {"quantity": "the path's highest free energy above the separate reactants at 25 °C, in kJ/mol", "methods_and_checks": ["Each cluster is a free molecule, whose name gives the bond that breaks after a dash, or as atoms 1 and 2 of its SMILES, and one step's rate isn't a film's etch rate. The functionals' values are def2-TZVPD single points by PySCF 2.15.1, in SMD water unless another continuum is named, on B3LYP-D4's structures, which a learned potential proposed, and with B3LYP-D4's vibrations. Any CCSD(T) is Psi4 1.11's DLPNO, with MP2's correction to the basis limit and ωB97M-V's solvation. The separate reactants are the cluster alone, and the etchant with its waters, each at 1 mol/L but for water, which is pure. Every method's barrier is along the path whose top is the lowest found by ωB97M-V, though it may start from a minimum beside that path, and every method's highest free energy is on that same path, which needn't be the lowest by the other methods. These calculations missed their check against measurements. ωB97M-V's barriers are 13 kJ/mol (17%) off on average for molecules in water, and order 49 of 53 clearly different pairs rightly, but its differences are about as far off as the measured ones are large. Against films' etch rates it's 27 kJ/mol (30%) off for Si, Ge and their compounds, and 44 (54%) too low for metals' oxides. It orders only 24 of 35 clear pairs of films rightly, and wrongly makes nitride faster than silica in dilute HF, and Ge slower than Si in H₂O₂.", "H₃O⁺ has to stay beside the bond, and one of its own few waters attacks, so its barrier is probably higher than in a bath. ", "Water's own path also runs in such a bath, so a barrier above water's doesn't mean that this etchant slows the step."], "members": [{"member": "Si(OH)₃–OSiH₃", "PBE0-D3(BJ)": 75.1, "r²SCAN-D4": 67.3, "LC-ωPBE-D3(BJ)": 77.9, "ωB97M-V in C-PCM": 79.4}, {"member": "Si(OSiH₃)(OH)₂–OSiH₃", "PBE0-D3(BJ)": 83.7, "r²SCAN-D4": 77.9, "LC-ωPBE-D3(BJ)": 85.4, "ωB97M-V in C-PCM": 92.3}]}]}